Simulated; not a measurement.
{"material": "P-62m TaN(11-20) on P4₂/mnm MgF₂(100)", "family": "metals on semiconductors and insulators", "design": {"substrate": "MgF2", "film": "TaN", "fit": 1}, "method": "One abrupt interface between two stoichiometric slabs in vacuum, at 0 K, with the film strained to the substrate. Indices are on the axes of each space group's standard setting. Each crystal was relaxed beforehand in r²SCAN+rVV10 in VASP. The learned potential PET-MAD ranked its faces and endings, and with D3 chose the arrangement, and but for magnetic metals and some other magnets set the film's thinning and inner displacements and each slab's far face, which DFT holds as they are. r²SCAN+rVV10 in our DFT code (PAW, 480 eV, dipole correction) relaxed up to 6 Å on each side of the interface, and the same atoms of each slab alone, for up to three pairs of endings. The values are those of the pair with the highest work of separation less the cost of its two cuts, which is the potential's less what the bare slabs gain in DFT. That pair's bare film is then compared, by its shape, with a table, made once beforehand, of the substrates that this library's calculations relaxed for the same cut of its face. Here the most like of them lies clearly above the lowest in a cell that tiles this one, of those with no more paired anions. So the film is also started from that lowest slab, strained to fit, and relaxed and run in the same way as the search's. It ends 0.08 J/m² lower, so the work of separation, the film's bare levels and the dipole are that film's. Band edges are those of the unstrained bulk crystals in HSE06, plus any spin–orbit shift, lined up by the atoms' potentials in each slab's middle, and followed to the interface along any field there.", "check_against_measurements": {"summary": "The barriers were compared with published measurements on 249 pairs, whatever face was measured and with a pair's two barriers related by its measured gap, and were 0.45 eV off for electrons and 0.53 for holes (root mean square), with the largest misses on wide gaps. Their differences between two substrates under one metal beat predicting none, though for electrons only narrowly without the gaps of over 5 eV, but those between two metals on one substrate didn't: they were 0.44 eV off against 0.38, though 70% of those measured at 0.2 eV or more had the right sign. The works were compared with those of 62 pairs, mostly from liquid drops on ceramics or glass and then raised by 28% (the median by which the solid metals' calculated surface energies exceed their liquids' measured surface tensions), and were 0.76 J/m² too high on average, most of all on nitrides, SiC and diamond, and their differences were worse than predicting none (1.04 against 0.54 J/m²). The dipole is unchecked. Where two metals' barriers were calculated to differ by 0.65 eV or more, the measured difference was typically a third of that, so a ranking of metals is the calculation's, and may not hold in real contacts. The 25 electron barriers that were calculated at 0.6 eV or less, with 1.5 eV or more for holes, were 0.5 eV too low on average. About a fifth of the library was added after this comparison: most of its magnets, ordered alloys and semimetals, every crystal of over 24 atoms, and those with Pr, Nd or a noble gas. Eleven electron barriers with those metals, seven of them Cr's, were then 0.77 eV off, or 0.43 without Cr on BN, which was 2.2 eV too low. Three more were stopped unfinished.", "properties": {"electron barrier": {"bar": "missed, with an error in a change of substrate of 0.63 eV, against a bar of 0.40 and 1.31 for predicting no change", "least_change_taken_as_resolved": "0.65 eV"}, "hole barrier": {"bar": "missed, with an error in a change of substrate of 0.80 eV, against a bar of 0.40 and 1.71 for predicting no change", "least_change_taken_as_resolved": "0.8 eV"}}, "failed": {"a barrier's change between two metals on one substrate": "an error of 0.44 eV, against a bar of 0.40 and 0.38 for predicting no change", "work of separation": "an error in a change of 1.04 J/m², against a bar of 0.45 and 0.54 for predicting no change"}}, "known_limit": "Against measurements of liquid metals on crystals with a gap, this method's works of separation did worse than predicting no change. They are those of ideal, clean faces, and can be many times the measured ones, above all on diamond, SiC and nitrides.", "warnings": ["Nothing tests how far the two crystals would react in time, or whether this interface could be grown. Other faces, endings or oxygen contents can give very different values."], "caution": "Some of these results are doubtful; see the notes after them.", "substrate": {"formula": "MgF2", "space_group": "P4_2/mnm", "lattice_lengths_A": [4.586, 4.586, 3.027], "face": "(100)", "cells_in_the_ending": 1, "outer_planes_before_relaxing": "F, Mg at 0.9 Å, F at 1.8 Å, F at 2.3 Å", "on_the_relaxed_bare_face": "each element's outermost atom lies at a depth of 0.0 Å for F and 1.0 Å for Mg", "hse06_gap_eV": 9.63, "r2scan_rvv10_gap_without_spin_orbit_coupling_eV": 8.14, "spin_orbit_coupling_included": false, "bare_ionisation_energy_eV": 11.62, "bare_electron_affinity_eV": 1.99}, "film": {"formula": "TaN", "space_group": "P-62m", "lattice_lengths_A": [5.193, 5.193, 2.905], "face": "(11-20)", "cells_in_the_ending": 1, "outer_planes_before_relaxing": "N₂, N at 0.5 Å, Ta₃ at 1.0 Å, N₂ at 2.6 Å", "on_the_relaxed_bare_face": "each element's outermost atom lies at a depth of 0.0 Å for N and 0.6 Å for Ta", "note": "The lattice lengths are the unstrained crystal's, and the bare levels the strained film's.", "bare_work_function_eV": 5.18}, "fit": "1 cell of TaN(11-20) on 2 of MgF₂(100), with [0001] along [001], in 27.8 Å² and 78 atoms; the film is strained by +4.2% and +2.0% in the plane and −2.0% along its normal", "values": {"electron_barrier_eV": 3.37, "hole_barrier_eV": 6.26, "work_of_separation_J_per_m2": null, "shortest_distance_across_A": 2.05, "interface_dipole_eV": -0.18}, "standard_errors": {}, "definitions": {"electron_barrier_eV": "The substrate's conduction edge less the Fermi level.", "hole_barrier_eV": "The Fermi level less the substrate's valence edge.", "work_of_separation_J_per_m2": "The energy to part the interface into two relaxed slabs, with the film still strained.", "shortest_distance_across_A": "The shortest distance between an atom of the substrate and one of the film.", "interface_dipole_eV": "How far joining raises the film's levels against the substrate's, from where a common vacuum level puts them."}, "search": ["MgF₂ ends, before relaxing and in one cell of its face, in F, Mg at 0.9 Å, F at 1.8 Å, F at 2.3 Å", "TaN ends, before relaxing and in one cell of its face, in N₂, N at 0.5 Å, Ta₃ at 1.0 Å, N₂ at 2.6 Å"], "other_endings": [], "bonding": "shortest distance across 2.05 Å (N–Mg, the film's atom first); contacts within 1.17 times their covalent radii and 0.7 Å of both atoms' shortest: N–Mg 7.2 per nm² at 2.05–2.19 Å, Ta–F 10.8 per nm² at 2.23–2.42 Å", "structure": {"cell_A": [[3.027, 0.0, 0.0], [0.0, 9.173, 0.0], [0.0, 0.0, 44.8]], "symbols": "F Mg F F Mg F F Mg F F Mg F F Mg F F Mg F F Mg F F Mg F F Mg F F Mg F F Mg F F Mg F F Mg F F Mg F F Mg F F Mg F Ta Ta Ta N N N Ta Ta Ta N N N Ta Ta Ta N N N Ta Ta Ta N N N Ta Ta Ta N N N", "substrate_atoms": 48, "positions_from_the_learned_potential_A": [[3.03, 1.64, 7.24], [1.51, 2.24, 8.23], [3.03, 3.31, 9.07], [1.51, 0.95, 9.69], [3.03, 0.0, 10.56], [1.51, 3.66, 11.45], [0.0, 1.37, 11.97], [1.51, 2.29, 12.87], [0.0, 3.2, 13.78], [1.51, 0.9, 14.26], [0.0, 0.0, 15.17], [1.51, 3.68, 16.07], [0.0, 1.39, 16.55], [1.51, 2.29, 17.46], [0.0, 3.2, 18.36], [1.51, 0.9, 18.85], [0.0, 0.0, 19.75], [1.51, 3.66, 20.69], [0.0, 1.33, 21.25], [1.51, 2.29, 22.12], [0.0, 3.22, 23.0], [1.51, 0.9, 23.64], [0.0, 9.05, 24.38], [1.51, 3.77, 25.18], [3.03, 6.22, 7.24], [1.51, 6.82, 8.23], [3.03, 7.89, 9.07], [1.51, 5.54, 9.69], [3.03, 4.59, 10.56], [1.51, 8.25, 11.45], [0.0, 5.96, 11.97], [1.51, 6.88, 12.87], [0.0, 7.78, 13.78], [1.51, 5.49, 14.26], [0.0, 4.59, 15.17], [1.51, 8.27, 16.07], [0.0, 5.97, 16.55], [1.51, 6.88, 17.46], [0.0, 7.78, 18.36], [1.51, 5.49, 18.85], [0.0, 4.59, 19.75], [1.51, 8.27, 20.64], [0.0, 5.96, 21.14], [1.51, 6.89, 22.0], [0.0, 7.82, 22.89], [1.51, 5.58, 23.43], [3.03, 4.72, 24.35], [1.51, 7.75, 25.19], [3.02, 7.53, 37.56], [1.51, 1.51, 37.12], [1.51, 4.39, 37.13], [3.02, 2.95, 37.38], [3.02, 0.01, 36.48], [3.02, 5.88, 36.47], [3.02, 2.94, 34.98], [1.51, 6.01, 34.86], [1.51, 9.04, 34.86], [3.02, 7.53, 34.31], [3.02, 4.72, 33.91], [3.02, 1.16, 33.91], [3.02, 7.52, 32.32], [1.51, 1.41, 32.33], [1.51, 4.47, 32.34], [3.02, 2.94, 31.8], [3.02, 0.13, 31.35], [3.02, 5.74, 31.35], [0.0, 2.97, 29.69], [1.51, 6.04, 29.78], [1.51, 9.0, 29.8], [3.02, 7.53, 29.11], [3.03, 4.83, 28.84], [3.02, 1.07, 28.92], [0.0, 7.53, 27.07], [1.51, 1.38, 27.38], [1.51, 4.51, 27.26], [3.03, 2.92, 27.2], [3.03, 0.31, 26.4], [3.03, 5.66, 26.32]], "relaxed_positions_A": [[3.03, 1.64, 7.24], [1.51, 2.24, 8.23], [3.03, 3.31, 9.07], [1.51, 0.95, 9.69], [3.03, 0.0, 10.56], [1.51, 3.66, 11.45], [0.0, 1.37, 11.97], [1.51, 2.29, 12.87], [0.0, 3.2, 13.78], [1.51, 0.9, 14.26], [0.0, 0.0, 15.17], [1.51, 3.68, 16.07], [0.0, 1.39, 16.55], [1.51, 2.29, 17.46], [0.0, 3.2, 18.36], [1.51, 0.9, 18.85], [0.0, 0.0, 19.75], [1.51, 3.65, 20.67], [-0.0, 1.34, 21.24], [1.51, 2.29, 22.14], [-0.0, 3.24, 22.98], [1.51, 0.88, 23.64], [-0.0, 9.03, 24.41], [1.51, 3.77, 25.14], [3.03, 6.22, 7.24], [1.51, 6.82, 8.23], [3.03, 7.89, 9.07], [1.51, 5.54, 9.69], [3.03, 4.59, 10.56], [1.51, 8.25, 11.45], [0.0, 5.96, 11.97], [1.51, 6.88, 12.87], [0.0, 7.78, 13.78], [1.51, 5.49, 14.26], [0.0, 4.59, 15.17], [1.51, 8.27, 16.07], [0.0, 5.97, 16.55], [1.51, 6.88, 17.46], [0.0, 7.78, 18.36], [1.51, 5.49, 18.85], [0.0, 4.59, 19.75], [1.51, 8.26, 20.62], [-0.0, 5.98, 21.12], [1.51, 6.9, 22.0], [-0.0, 7.83, 22.9], [1.51, 5.59, 23.42], [3.03, 4.73, 24.35], [1.51, 7.72, 25.25], [3.03, 7.52, 37.58], [1.51, 1.5, 37.14], [1.51, 4.38, 37.15], [3.03, 2.94, 37.4], [3.03, 0.0, 36.5], [3.02, 5.87, 36.49], [3.03, 2.93, 35.0], [1.51, 6.01, 34.89], [1.51, 9.03, 34.89], [3.03, 7.52, 34.34], [3.03, 4.71, 33.94], [3.03, 1.15, 33.94], [3.03, 7.52, 32.35], [1.51, 1.4, 32.36], [1.51, 4.46, 32.36], [3.03, 2.93, 31.82], [3.03, 0.12, 31.37], [3.03, 5.74, 31.37], [-0.0, 2.95, 29.74], [1.51, 6.03, 29.81], [1.51, 9.01, 29.83], [3.03, 7.52, 29.18], [3.03, 4.81, 28.86], [3.03, 1.08, 28.93], [-0.0, 7.53, 27.13], [1.51, 1.4, 27.35], [1.51, 4.51, 27.24], [3.03, 2.92, 27.1], [3.03, 0.3, 26.42], [3.03, 5.65, 26.34]], "largest_force_eV_per_A": 0.055}, "notes_on_the_results": {"warnings": ["Alone, the slab of TaN has rearranged, moving an atom of Ta by 1.5 Å. Its bare levels are that slab's, and the work is measured against it.", "The joined cell is the search's own, and wasn't started again from the lower bare film, so it may not be the lowest. A lower one would have a higher work, and could have another line-up and dipole.", "The comparison with measurements had each search's own bare slabs and joined cell, so it doesn't test a work that is found this way."], "why_null": "Values of work_of_separation_J_per_m2 that aren't known to be sound are left out."}, "run_times": ["structure search with the learned potential PET-MAD and D3 (78 atoms): 154 s on 16 vCPUs (AMD EPYC).", "r²SCAN+rVV10 potentials and edges of a bulk crystal in our DFT code (6 atoms): 3 s on 16 vCPUs (AMD EPYC).", "HSE06 band edges of a bulk crystal in our DFT code (6 atoms): 5 s on 16 vCPUs (Intel Xeon).", "r²SCAN+rVV10 relaxation of a slab in our DFT code, 3 runs (30 to 78 atoms): 33 to 119 s each on 16 vCPUs (AMD EPYC, Intel Xeon).", "r²SCAN+rVV10 single point of a slab in our DFT code, 3 runs (30 to 78 atoms): 48 to 206 s each on 16 vCPUs (AMD EPYC, Intel Xeon).", "r²SCAN+rVV10 relaxation of the film that starts from the table's slab in our DFT code (30 atoms): 111 s on 16 vCPUs (Intel Xeon).", "r²SCAN+rVV10 single point of the film that starts from the table's slab in our DFT code (30 atoms): 146 s on 16 vCPUs (Intel Xeon).", "HSE06 band edges of MgF₂, at listed points and over the zone, in our DFT code (6 atoms): 9 s on 16 vCPUs (AMD EPYC)."]}